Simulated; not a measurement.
{"formula": "Nb3Te5", "space_group": "P1", "property": "orbital make-up of the electronic states", "method": {"name": "r²SCAN+rVV10, with Löwdin's projections of the states", "program": "our DFT code", "known_error": "In our tests on 61 crystals, our DFT code and VASP agreed within 0.05 eV on a centre and 1 point on a share nine times in ten, but another choice of orbitals often changes a share by 10 to 60% of itself, and typically moves a centre by 0.1 eV, or by 0.3 for an early metal's d and 0.7 for a metal's p."}, "notes": ["Our DFT code projects the states on free atoms' orbitals, made orthogonal by Löwdin's method, and our own script averages over energy, so counts and shares are approximate.", "A shell's centre is the mean energy of the middle 80% of its filled states, over all its element's atoms, and its marks are the means around their 10% and 90% points. Its count includes its share of the bonds, so a formally empty shell has one too.", "Energies are from the Fermi level, and states are counted down to −17 eV. A shell may have gaps between its marks, so its centre is a mean and needn't be a level. Weight in a distant band can pull a mark far out, and the centre too.", "Densities of states are of both spins, and are converged to about 5%, except beside narrow peaks and in dips. Those at the Fermi level are averaged over about 0.1 eV, so beside a steep edge they take in its tail.", "The rest of the states lies in shells that aren't named, such as most elements' outer s, or in no orbital, as between the atoms. Most metals' empty p shells aren't projected on, so their neighbours' counts and shares take in part of that weight.", "These states are calculated without spin–orbit coupling, which would split Te 5p.", "The remaining notes are on the crystal's structure and ground state.", "r²SCAN+rVV10 can give a metal moments that are too large, or that the real one lacks, and can choose the wrong order."], "caution": "The crystal's structure or ground state is in some doubt; see the notes after the results.", "structure": {"cell": {"a": 8.837, "b": 9.911, "c": 10.347, "alpha": 94.05, "beta": 95.38, "gamma": 113.28}, "sites": [["Nb", "1a", 0, 0, 0], ["Nb", "1a", 0.035, 0.9002, 0.5055], ["Nb", "1a", 0.147, 0.3136, 0.6081], ["Nb", "1a", 0.2315, 0.7083, 0.7033], ["Nb", "1a", 0.329, 0.1031, 0.8097], ["Nb", "1a", 0.4297, 0.5056, 0.8957], ["Nb", "1a", 0.5537, 0.9185, 0.0061], ["Nb", "1a", 0.6118, 0.4056, 0.5789], ["Nb", "1a", 0.638, 0.3048, 0.1037], ["Nb", "1a", 0.7486, 0.7191, 0.1976], ["Nb", "1a", 0.8411, 0.1046, 0.2913], ["Nb", "1a", 0.9361, 0.5126, 0.4073], ["Te", "1a", 0.0578, 0.9624, 0.2523], ["Te", "1a", 0.0978, 0.4553, 0.8339], ["Te", "1a", 0.1383, 0.3631, 0.3416], ["Te", "1a", 0.2096, 0.8524, 0.9397], ["Te", "1a", 0.2391, 0.7576, 0.4412], ["Te", "1a", 0.3031, 0.2604, 0.0378], ["Te", "1a", 0.3312, 0.1467, 0.5448], ["Te", "1a", 0.4119, 0.6625, 0.1298], ["Te", "1a", 0.4345, 0.5722, 0.6361], ["Te", "1a", 0.5063, 0.055, 0.2351], ["Te", "1a", 0.5343, 0.962, 0.7411], ["Te", "1a", 0.6047, 0.4632, 0.3227], ["Te", "1a", 0.6313, 0.3539, 0.842], ["Te", "1a", 0.7035, 0.8567, 0.4269], ["Te", "1a", 0.7294, 0.7465, 0.9276], ["Te", "1a", 0.8116, 0.2525, 0.526], ["Te", "1a", 0.8453, 0.1813, 0.0341], ["Te", "1a", 0.9021, 0.6595, 0.6406], ["Te", "1a", 0.9412, 0.5622, 0.1429], ["Te", "1a", 0.9969, 0.0554, 0.7318]], "relaxed_in": "r²SCAN+rVV10", "starting_structure": "a guess, made by putting other elements into another crystal's structure, and relaxing or resizing it with learned potentials"}, "values": {"filled_shells": {"Nb 4d": {"electrons_per_atom": 4.4, "centre_eV": -2.45, "lower_mark_eV": -6.8, "upper_mark_eV": -0.4}, "Te 5s": {"electrons_per_atom": 1.7, "centre_eV": -11.66, "lower_mark_eV": -12.7, "upper_mark_eV": -8.4}, "Te 5p": {"electrons_per_atom": 4.2, "centre_eV": -3.37, "lower_mark_eV": -5.4, "upper_mark_eV": -1.4}}, "states_at_the_fermi_level_per_eV_per_atom": 0.31, "mean_states_per_eV_per_atom_in_ranges_from_the_fermi_level": {"−1.5 to 0 eV": 0.57, "−0.3 to 0 eV": 0.39, "0 to 0.3 eV": 0.21, "0 to 1.5 eV": 0.46}, "shares_at_the_fermi_level_percent": {"Nb 4d": 74, "Te 5p": 21, "Te 5s": 1, "the rest": 4}, "states_at_the_fermi_level_per_eV_per_atom_of_its_element": {"Nb 4d": 0.62, "Te 5s": 0.007, "Te 5p": 0.1}}, "ground_state": {"method": "r²SCAN+rVV10", "program": "our DFT code", "energy_above_hull_meV_per_atom": 45, "magnetic_order": "ferromagnetic", "kind_of_order_is_decided_in_this_method": false}, "notes_on_the_results": {"notes": ["Within 1.5 eV of the Fermi level the density of states, per eV and atom and averaged over about 0.1 eV, is highest (0.88) at −0.60 eV. It stays above half of that from −0.97 to −0.28 eV. Within 1.5 eV of the Fermi level it is lowest (0.17) at +0.25 eV.", "The remaining notes are on the crystal's structure and ground state.", "The magnetic order is undecided, since the lowest states are too close to rank with confidence."]}, "run_times": {"this_property": ["Our DFT code, r²SCAN+rVV10 single point with density of states (32 atoms, 80 k-points, 448-point k-mesh for the density of states, spin-polarised): 59 min on 16 vCPUs (Intel Xeon)."]}}